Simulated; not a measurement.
{"series": "Ordered monolayers: R = phenyl; bare Re(0001); 5.08 molecules per nm²", "what_changes": "the head", "about": "These values are gathered from the members' own records, and the series may have further members that aren't given here. A pair of members is compared in the methods that have both. The methods disagree on it if two put it in opposite orders, each by more than any stated margin, and it's otherwise too close to tell if one is within that margin. Signs are counted likewise. A percentage is null where the mean size is within the margin. Agreement between methods doesn't show that they're right.", "quantities": [{"quantity": "the energy of the equation, per molecule, in eV", "methods_and_checks": ["Plane-wave PAW DFT in VASP 6.6.1, at 0 K with no vibrations. rev-vdW-DF2 relaxed the structures, and r²SCAN+rVV10, optB88-vdW and BEEF-vdW are single points on those. These calculations missed our marks against measured monolayers, as their changes of work function are off by 69 to 87%, mostly too negative, and their energies are unchecked. A second, harder search of 55 random layers found a packing over 0.1 eV lower for 3 of them, by up to 0.3 eV (16%). It moved their changes of work function, which depend strongly on the packing, by about 0.14 eV (12%) on average, and by up to 1.6 eV."], "members": [{"member": "R–COOH → RCOO* + ½ H₂", "rev-vdW-DF2": -1.86, "r²SCAN+rVV10": -2.05, "optB88-vdW": -2.06, "BEEF-vdW": -1.37}, {"member": "R–NH₂ → RNH₂*", "note": "This layer is overcrowded: in rev-vdW-DF2 that of 4.36 per nm², at -1.55 eV a molecule, is lower even per area. Not every molecule has a bond to the face, going by distances. A ring has leant over, and binds the metal through its own carbons, so its values are unlike an upright layer's, which in BEEF-vdW is often the lower.", "rev-vdW-DF2": -1.3, "r²SCAN+rVV10": -1.49, "optB88-vdW": -1.21, "BEEF-vdW": -0.57}, {"member": "R–PO(OH)₂ → RPO₃H* + ½ H₂", "rev-vdW-DF2": -2.74, "r²SCAN+rVV10": -3.04, "optB88-vdW": -2.93, "BEEF-vdW": -1.9}, {"member": "R–SH → RS* + ½ H₂", "rev-vdW-DF2": -2.2, "r²SCAN+rVV10": -2.4, "optB88-vdW": -2.21, "BEEF-vdW": -1.69}], "agreement": {"margin": 0.1, "all methods": {"on_each_member's_sign": {"agree": 4, "disagree": 0}, "on_each_pair's_order": {"agree": 6, "disagree": 0}}, "r²SCAN+rVV10 against rev-vdW-DF2": {"on_each_member's_sign": {"agree": 4, "disagree": 0}, "on_each_pair's_order": {"agree": 6, "disagree": 0}, "mean_difference": -0.22, "mean_absolute_difference_as_percent_of_the_mean_size": 10.9, "mean_absolute_difference_in_changes_between_members_as_percent_of_their_mean_size": 7.3}, "optB88-vdW against rev-vdW-DF2": {"on_each_member's_sign": {"agree": 4, "disagree": 0}, "on_each_pair's_order": {"agree": 6, "disagree": 0}, "mean_difference": -0.0775, "mean_absolute_difference_as_percent_of_the_mean_size": 6.0, "mean_absolute_difference_in_changes_between_members_as_percent_of_their_mean_size": 22.5}, "BEEF-vdW against rev-vdW-DF2": {"on_each_member's_sign": {"agree": 4, "disagree": 0}, "on_each_pair's_order": {"agree": 6, "disagree": 0}, "mean_difference": 0.643, "mean_absolute_difference_as_percent_of_the_mean_size": 31.7, "mean_absolute_difference_in_changes_between_members_as_percent_of_their_mean_size": 27.3}}}, {"quantity": "the change of work function, in eV", "methods_and_checks": ["Plane-wave PAW DFT in VASP 6.6.1, at 0 K with no vibrations. rev-vdW-DF2 relaxed the structures, and r²SCAN+rVV10, optB88-vdW and BEEF-vdW are single points on those. These calculations missed our marks against measured monolayers, as their changes of work function are off by 69 to 87%, mostly too negative, and their energies are unchecked. A second, harder search of 55 random layers found a packing over 0.1 eV lower for 3 of them, by up to 0.3 eV (16%). It moved their changes of work function, which depend strongly on the packing, by about 0.14 eV (12%) on average, and by up to 1.6 eV."], "members": [{"member": "R–COOH → RCOO* + ½ H₂", "rev-vdW-DF2": -1.94, "r²SCAN+rVV10": -2.05, "optB88-vdW": -1.89, "BEEF-vdW": -1.83}, {"member": "R–NH₂ → RNH₂*", "note": "This layer is overcrowded: in rev-vdW-DF2 that of 4.36 per nm², at -1.55 eV a molecule, is lower even per area. Not every molecule has a bond to the face, going by distances. A ring has leant over, and binds the metal through its own carbons, so its values are unlike an upright layer's, which in BEEF-vdW is often the lower.", "rev-vdW-DF2": -2.93, "r²SCAN+rVV10": -3.07, "optB88-vdW": -2.89, "BEEF-vdW": -2.83}, {"member": "R–PO(OH)₂ → RPO₃H* + ½ H₂", "rev-vdW-DF2": -2.76, "r²SCAN+rVV10": -2.82, "optB88-vdW": -2.7, "BEEF-vdW": -2.61}, {"member": "R–SH → RS* + ½ H₂", "rev-vdW-DF2": -2.05, "r²SCAN+rVV10": -2.13, "optB88-vdW": -1.98, "BEEF-vdW": -1.9}], "agreement": {"margin": 0.3, "all methods": {"on_each_member's_sign": {"agree": 4, "disagree": 0}, "on_each_pair's_order": {"agree": 4, "disagree": 0, "too_close_to_tell": 2}}, "r²SCAN+rVV10 against rev-vdW-DF2": {"on_each_member's_sign": {"agree": 4, "disagree": 0}, "on_each_pair's_order": {"agree": 4, "disagree": 0, "too_close_to_tell": 2}, "mean_difference": -0.0975, "mean_absolute_difference_as_percent_of_the_mean_size": 4.0, "mean_absolute_difference_in_changes_between_members_as_percent_of_their_mean_size": 7.3}, "optB88-vdW against rev-vdW-DF2": {"on_each_member's_sign": {"agree": 4, "disagree": 0}, "on_each_pair's_order": {"agree": 4, "disagree": 0, "too_close_to_tell": 2}, "mean_difference": 0.055, "mean_absolute_difference_as_percent_of_the_mean_size": 2.3, "mean_absolute_difference_in_changes_between_members_as_percent_of_their_mean_size": 2.7}, "BEEF-vdW against rev-vdW-DF2": {"on_each_member's_sign": {"agree": 4, "disagree": 0}, "on_each_pair's_order": {"agree": 4, "disagree": 0, "too_close_to_tell": 2}, "mean_difference": 0.127, "mean_absolute_difference_as_percent_of_the_mean_size": 5.3, "mean_absolute_difference_in_changes_between_members_as_percent_of_their_mean_size": 5.2}}}]}